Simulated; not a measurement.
{"series": "Adsorption of SiFx on hydroxylated α-Al₂O₃(0001), with 15.3 bridging OH per nm²", "what_changes": "the number of F", "about": "These values are gathered from the members' own records, and the series may have further members that aren't given here. A pair of members is compared in the methods that have both. The methods disagree on it if two put it in opposite orders, each by more than any stated margin, and it's otherwise too close to tell if one is within that margin. Signs are counted likewise. A percentage is null where the mean size is within the margin. Agreement between methods doesn't show that they're right.", "quantities": [{"quantity": "adsorption energy, in eV", "methods_and_checks": ["Plane-wave PAW DFT, with one adsorbate in a periodic slab's cell. A learned potential proposed the poses, r²SCAN+rVV10 relaxed the best, and the other functionals took its lowest structure, which they relaxed again on metals and left as it was elsewhere, so another form may be lower in them. Each value is for the lowest structure found in which the adsorbate stays whole, counted from the clean slab and the free adsorbate, and is negative for binding. A member that reacted in every start, or in effect in its lowest structure, is missing. Reactions weren't searched for and no barrier was calculated, so a member with no remark on a lower product may be only metastable too. Members can also differ in their cell, as each one's coverage shows, and unlike surfaces in their slab's thickness and in how fully they're ended."], "members": [{"member": "SiF2", "note": "0.7 per nm²; Si bonded to the surface's O at 1.85 Å, hydrogen-bonded; its class is unchecked against measurements", "r²SCAN+rVV10": -1.52, "rev-vdW-DF2": -1.27, "RPBE-D3": -1.23, "HSE06-D3": -1.56, "ωB97M-V": -1.36}, {"member": "SiF3", "note": "0.7 per nm²; Si bonded to the surface's O at 1.96 Å, hydrogen-bonded; its class is unchecked against measurements", "r²SCAN+rVV10": -0.99, "rev-vdW-DF2": -0.85, "RPBE-D3": -0.76, "HSE06-D3": -0.97, "ωB97M-V": -0.91}, {"member": "SiF4", "note": "0.7 per nm²; Si bonded to the surface's O at 1.65 Å, hydrogen-bonded, with 1 O–H bond of the slab opened; its class is unchecked against measurements", "r²SCAN+rVV10": -0.87, "rev-vdW-DF2": -0.7, "RPBE-D3": -0.47, "HSE06-D3": -0.83, "ωB97M-V": -0.82}], "agreement": {"margin": 0.05, "all methods": {"on_each_member's_sign": {"agree": 3, "disagree": 0}, "on_each_pair's_order": {"agree": 3, "disagree": 0}}, "rev-vdW-DF2 against r²SCAN+rVV10": {"on_each_member's_sign": {"agree": 3, "disagree": 0}, "on_each_pair's_order": {"agree": 3, "disagree": 0}, "mean_difference": 0.187, "mean_absolute_difference_as_percent_of_the_mean_size": 16.6, "mean_absolute_difference_in_changes_between_members_as_percent_of_their_mean_size": 16.9}, "RPBE-D3 against r²SCAN+rVV10": {"on_each_member's_sign": {"agree": 3, "disagree": 0}, "on_each_pair's_order": {"agree": 3, "disagree": 0}, "mean_difference": 0.307, "mean_absolute_difference_as_percent_of_the_mean_size": 27.2, "mean_absolute_difference_in_changes_between_members_as_percent_of_their_mean_size": 26.2}, "HSE06-D3 against r²SCAN+rVV10": {"on_each_member's_sign": {"agree": 3, "disagree": 0}, "on_each_pair's_order": {"agree": 3, "disagree": 0}, "mean_difference": 0.00667, "mean_absolute_difference_as_percent_of_the_mean_size": 3.0, "mean_absolute_difference_in_changes_between_members_as_percent_of_their_mean_size": 12.3}, "ωB97M-V against r²SCAN+rVV10": {"on_each_member's_sign": {"agree": 3, "disagree": 0}, "on_each_pair's_order": {"agree": 3, "disagree": 0}, "mean_difference": 0.0967, "mean_absolute_difference_as_percent_of_the_mean_size": 8.6, "mean_absolute_difference_in_changes_between_members_as_percent_of_their_mean_size": 16.9}}}]}